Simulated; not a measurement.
{"formula": "CuSbSe", "space_group": "Pnma", "property": "band gap", "method": {"name": "HSE06, without phonons or spin–orbit coupling, but for the values that name the coupling", "program": "dft", "known_error": "In our tests on 80 compounds of Cu or Ag, HSE06 missed the measured gap by 0.35 eV on average, and was usually too narrow."}, "notes": ["HSE06's band edges were sought on its k-mesh, at points where the ground state's bands lie at or near their edges, and where its own levels pointed to a narrower gap. So a place that symmetry doesn't fix is usually taken from those bands, and is only rough.", "The change that spin–orbit coupling makes to the gap is from HSE06 made self-consistent with it.", "Coordinates of k are in the reciprocal axes of the conventional cell.", "The remaining notes are on the crystal's structure and ground state.", "r²SCAN puts Cu's and Ag's filled d levels too high, so such a compound's gap is typically 0.6 to 1.1 eV too narrow, and can close."], "structure": {"cell": {"a": 12.319, "b": 4.122, "c": 5.862}, "sites": [["Cu", "4c", 0.1805, 0.25, 0.0625], ["Sb", "4c", 0.0173, 0.25, 0.3347], ["Se", "4c", 0.3223, 0.25, 0.3449]], "relaxed_in": "r²SCAN", "starting_structure": "a guess, made by putting other elements into another crystal's structure, and relaxing or resizing it with learned potentials"}, "values": {"band_gap_eV": 0.49, "gap_type": "indirect", "valence_top_at": "Γ", "conduction_bottom_at": "near k = (0, 0, 0.38)", "least_direct_gap_eV": 0.57, "least_direct_gap_at": "Γ", "band_gap_with_spin_orbit_eV": 0.35, "least_direct_gap_with_spin_orbit_eV": 0.43}, "ground_state": {"method": "r²SCAN", "program": "dft", "energy_above_hull_meV_per_atom": 0, "band_gap_eV": 0.0, "band_gap_with_spin_orbit_eV": 0.0, "magnetic_order": "none"}, "run_times": {"this_property": ["HSE06 single point with band energies, 6 runs (12 atoms): from 23 s (18 k-points, bands at 5 k-points) to 73 s (64 k-points, bands at 3 k-points) on 16 vCPUs (AMD EPYC), summing to 4.6 min.", "HSE06 single point, 3 runs (12 atoms): from 57 s (18 k-points) to 3.1 min (64 k-points) on 16 vCPUs (AMD EPYC), summing to 5.8 min.", "HSE06+SOC single point with band energies, 2 runs (12 atoms, 32 k-points): 3.2 min (bands at 4 k-points) and 3.2 min (bands at 1 k-point) on 32 vCPUs (AMD EPYC).", "Together these used 6.2 vCPU-hours."]}}